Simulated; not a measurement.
{"material": "P6₃/mcm Ti₅Si₃(10-10) on F-43m ZnTe(110)", "family": "metals on semiconductors and insulators", "design": {"substrate": "ZnTe", "film": "Ti5Si3", "fit": 1}, "method": "One abrupt interface between two stoichiometric slabs in vacuum, at 0 K, with the film strained to the substrate. Indices are on the axes of each space group's standard setting. Each crystal was relaxed beforehand in r²SCAN+rVV10 in VASP. The learned potential PET-MAD ranked its faces and endings, and with D3 chose the arrangement, and but for magnetic metals and some other magnets set the film's thinning and inner displacements and each slab's far face, which DFT holds as they are. r²SCAN+rVV10 in our DFT code (PAW, 480 eV, dipole correction) relaxed up to 6 Å on each side of the interface, and the same atoms of each slab alone, for up to three pairs of endings. The values are those of the pair with the highest work of separation less the cost of its two cuts, which is the potential's less what the bare slabs gain in DFT. Band edges are those of the unstrained bulk crystals in HSE06, plus any spin–orbit shift from r²SCAN in VASP, lined up by the atoms' potentials in each slab's middle, and followed to the interface along any field there.", "check_against_measurements": {"summary": "The barriers were compared with published measurements on 249 pairs, whatever face was measured and with a pair's two barriers related by its measured gap, and were 0.45 eV off for electrons and 0.53 for holes (root mean square), with the largest misses on wide gaps. Their differences between two substrates under one metal beat predicting none, though for electrons only narrowly without the gaps of over 5 eV, but those between two metals on one substrate didn't: they were 0.44 eV off against 0.38, though 70% of those measured at 0.2 eV or more had the right sign. The works were compared with those of 62 pairs, mostly from liquid drops on ceramics or glass and then raised by 28% (the median by which the solid metals' calculated surface energies exceed their liquids' measured surface tensions), and were 0.76 J/m² too high on average, most of all on nitrides, SiC and diamond, and their differences were worse than predicting none (1.04 against 0.54 J/m²). The dipole is unchecked. Where two metals' barriers were calculated to differ by 0.65 eV or more, the measured difference was typically a third of that, so a ranking of metals is the calculation's, and may not hold in real contacts. The 25 electron barriers that were calculated at 0.6 eV or less, with 1.5 eV or more for holes, were 0.5 eV too low on average. About a fifth of the library was added after this comparison: most of its magnets, ordered alloys and semimetals, every crystal of over 24 atoms, and those with Pr, Nd or a noble gas. Eleven electron barriers with those metals, seven of them Cr's, were then 0.77 eV off, or 0.43 without Cr on BN, which was 2.2 eV too low. Three more were stopped unfinished.", "properties": {"electron barrier": {"bar": "missed, with an error in a change of substrate of 0.63 eV, against a bar of 0.40 and 1.31 for predicting no change", "least_change_taken_as_resolved": "0.65 eV"}, "hole barrier": {"bar": "missed, with an error in a change of substrate of 0.80 eV, against a bar of 0.40 and 1.71 for predicting no change", "least_change_taken_as_resolved": "0.8 eV"}}, "failed": {"a barrier's change between two metals on one substrate": "an error of 0.44 eV, against a bar of 0.40 and 0.38 for predicting no change", "work of separation": "an error in a change of 1.04 J/m², against a bar of 0.45 and 0.54 for predicting no change"}}, "known_limit": "Against measurements of liquid metals on crystals with a gap, this method's works of separation did worse than predicting no change. They are those of ideal, clean faces, and can be many times the measured ones, above all on diamond, SiC and nitrides. Our DFT code often warns that a k-mesh, which is shifted off Γ, lacks the crystal's symmetry. For 107 bulk crystals with that warning, the HSE06 gaps were within 0.1 eV of VASP's. Its effect on the slabs is untested.", "warnings": ["Nothing tests how far the two crystals would react in time, or whether this interface could be grown. Other faces, endings or oxygen contents can give very different values."], "caution": "Some of these results are doubtful; see the notes after them.", "substrate": {"formula": "ZnTe", "space_group": "F-43m", "lattice_lengths_A": [6.085, 6.085, 6.085], "face": "(110)", "cells_in_the_ending": 1, "outer_planes_before_relaxing": "ZnTe, ZnTe at 2.2 Å", "on_the_relaxed_bare_face": "each element's outermost atom lies at a depth of 0.0 Å for Te and 0.7 Å for Zn", "hse06_gap_eV": 2.03, "r2scan_rvv10_gap_without_spin_orbit_coupling_eV": 1.83, "spin_orbit_coupling_included": true, "bare_ionisation_energy_eV": 5.37, "bare_electron_affinity_eV": 3.34}, "film": {"formula": "Ti5Si3", "space_group": "P6_3/mcm", "lattice_lengths_A": [7.44, 7.44, 5.104], "face": "(10-10)", "cells_in_the_ending": 1, "outer_planes_before_relaxing": "Ti₂, Ti₂ at 0.5 Å, Si₂ at 0.9 Å, Si₂ at 2.3 Å", "on_the_relaxed_bare_face": "each element's outermost atom lies at a depth of 0.0 Å for Ti and 0.3 Å for Si", "note": "The lattice lengths are the unstrained crystal's, and the bare levels the strained film's.", "bare_work_function_eV": 3.72}, "fit": "2 cells of Ti₅Si₃(10-10) on 3 of ZnTe(110), with [1-210] along [1-1-2], in 78.6 Å² and 118 atoms; the film is strained by +3.3% and +0.2% in the plane and −0.6% along its normal", "values": {"electron_barrier_eV": 1.03, "hole_barrier_eV": 1.01, "work_of_separation_J_per_m2": 1.96, "shortest_distance_across_A": 2.56, "interface_dipole_eV": -0.64}, "standard_errors": {}, "definitions": {"electron_barrier_eV": "The substrate's conduction edge less the Fermi level.", "hole_barrier_eV": "The Fermi level less the substrate's valence edge.", "work_of_separation_J_per_m2": "The energy to part the interface into two relaxed slabs, with the film still strained.", "shortest_distance_across_A": "The shortest distance between an atom of the substrate and one of the film.", "interface_dipole_eV": "How far joining raises the film's levels against the substrate's, from where a common vacuum level puts them."}, "search": ["the learned potential PET-MAD, with D3's dispersion, relaxed 30 placings of 3 pairs of endings, and has a work of separation of 1.99 J/m² for this one", "ZnTe ends, before relaxing and in one cell of its face, in ZnTe, ZnTe at 2.2 Å", "Ti₅Si₃ ends, before relaxing and in one cell of its face, in Ti₂, Ti₂ at 0.5 Å, Si₂ at 0.9 Å, Si₂ at 2.3 Å"], "other_endings": ["in the same DFT with Ti₅Si₃ ending in Si₂, Ti₂ at 0.4 Å, Ti₂ at 0.9 Å, Ti₂Si₂ at 2.5 Å, which ranks 0.82 J/m² behind: electron barrier 0.75 eV, hole barrier 1.28 eV, dipole +0.58 eV and work of separation 1.22 J/m², with a bare work function of 4.67 eV for Ti₅Si₃ and Si–Zn nearest across (its joined cell's furthest atom, of Zn, moved 1.28 Å; less sure, for a rearranged joined cell)", "in the same DFT with Ti₅Si₃ ending in Ti₂Si₂, Ti₂ at 1.6 Å, Ti₂ at 2.1 Å, Si₂ at 2.5 Å, which ranks 0.86 J/m² behind: electron barrier 1.35 eV, hole barrier 0.68 eV, dipole −0.69 eV and work of separation 1.14 J/m², with a bare work function of 3.99 eV for Ti₅Si₃ and Si–Zn nearest across (its joined cell's furthest atom, of Zn, moved 1.49 Å; less sure, for a rearranged joined cell)"], "bonding": "shortest distance across 2.56 Å (Ti–Zn, the film's atom first); contacts within 1.17 times their covalent radii and 0.7 Å of both atoms' shortest: Ti–Zn 7.6 per nm² at 2.56–2.91 Å, Si–Zn 1.3 per nm² at 2.71 Å, Ti–Te 10.2 per nm² at 2.73–2.94 Å", "structure": {"cell_A": [[4.303, 6.085, 0.0], [-8.606, 6.085, 0.0], [0.0, 0.0, 44.8]], "symbols": "Zn Te Zn Te Zn Te Zn Te Zn Te Zn Te Zn Te Zn Te Zn Te Zn Te Zn Te Zn Te Zn Te Zn Te Zn Te Zn Te Zn Te Zn Te Zn Te Zn Te Zn Te Zn Te Zn Te Zn Te Zn Te Zn Te Zn Te Ti Ti Si Si Ti Ti Ti Ti Si Si Si Si Ti Ti Ti Ti Ti Ti Si Si Ti Ti Ti Ti Si Si Si Si Ti Ti Ti Ti Ti Ti Si Si Ti Ti Ti Ti Si Si Si Si Ti Ti Ti Ti Ti Ti Si Si Ti Ti Ti Ti Si Si Si Si Ti Ti Ti Ti", "substrate_atoms": 54, "positions_from_the_learned_potential_A": [[-4.31, 5.62, 7.9], [-2.15, 10.49, 7.17], [-2.15, 9.14, 9.43], [-4.31, 7.61, 9.54], [-4.3, 12.16, 11.68], [-2.15, 10.63, 11.64], [-2.15, 9.13, 13.81], [-4.3, 7.61, 13.81], [-4.3, 6.09, 15.96], [-2.15, 10.65, 15.96], [-2.15, 9.13, 18.11], [-4.3, 7.61, 18.11], [-4.32, 6.05, 20.23], [-2.16, 10.64, 20.26], [-2.16, 9.04, 22.31], [-4.34, 7.61, 22.41], [-4.95, 7.62, 25.02], [-2.54, 10.33, 24.65], [-4.31, 11.7, 7.9], [2.15, 4.4, 7.17], [2.15, 3.06, 9.43], [-0.0, 1.53, 9.54], [0.0, 6.07, 11.68], [2.15, 4.55, 11.64], [-6.45, 9.13, 13.81], [-0.0, 1.52, 13.81], [0.0, 0.0, 15.96], [2.15, 4.56, 15.96], [2.15, 3.04, 18.11], [-0.0, 1.52, 18.11], [-8.58, 6.1, 20.26], [2.14, 4.65, 20.2], [2.16, 3.07, 22.24], [0.02, 1.53, 22.43], [-7.8, 6.94, 24.88], [2.3, 4.53, 24.57], [-0.01, 5.62, 7.9], [-2.15, 4.4, 7.17], [-2.15, 3.06, 9.43], [-0.0, 7.61, 9.54], [-4.3, 6.07, 11.68], [-2.15, 4.55, 11.64], [-2.15, 3.04, 13.81], [0.0, 7.61, 13.81], [-0.0, 6.09, 15.96], [-2.15, 4.56, 15.96], [-2.15, 3.04, 18.11], [-0.0, 7.61, 18.11], [-0.03, 6.13, 20.27], [-2.16, 4.57, 20.23], [-2.2, 2.94, 22.26], [-0.02, 7.55, 22.49], [-0.01, 6.24, 24.9], [-2.08, 4.51, 24.37], [-0.07, 5.26, 37.56], [-0.25, 0.43, 37.56], [1.42, 7.35, 37.63], [2.57, 4.43, 37.63], [-1.77, 2.84, 36.04], [1.46, 2.85, 36.04], [-4.46, 10.45, 35.5], [1.99, 5.89, 35.51], [0.08, 0.9, 35.14], [-0.39, 4.8, 35.14], [1.77, 7.85, 33.76], [2.22, 3.93, 33.76], [-6.61, 7.41, 33.38], [-0.16, 2.85, 33.38], [3.6, 5.89, 32.86], [0.38, 5.89, 32.87], [-2.28, 2.1, 31.28], [1.99, 3.6, 31.26], [-0.77, 4.27, 31.26], [0.46, 1.43, 31.27], [0.4, 5.9, 29.71], [3.61, 5.88, 29.7], [-6.61, 7.41, 29.12], [-0.14, 2.84, 29.14], [2.26, 3.96, 28.75], [1.82, 7.82, 28.81], [-0.37, 4.8, 27.41], [0.03, 0.87, 27.35], [-4.46, 10.45, 26.86], [1.95, 5.91, 26.98], [1.53, 2.83, 26.6], [-1.81, 2.82, 26.58], [-4.37, 8.31, 37.56], [-4.56, 3.47, 37.56], [-2.89, 10.4, 37.63], [-1.73, 7.47, 37.63], [-6.08, 5.89, 36.04], [-2.84, 5.89, 36.04], [-0.16, 7.41, 35.5], [-2.31, 8.93, 35.51], [-4.23, 3.94, 35.14], [-4.7, 7.84, 35.14], [-2.54, 10.89, 33.76], [-2.08, 6.97, 33.76], [-2.31, 4.37, 33.38], [-4.46, 5.89, 33.38], [-0.7, 8.93, 32.86], [-3.92, 8.93, 32.87], [-6.61, 5.14, 31.27], [-2.33, 6.63, 31.28], [-5.08, 7.31, 31.27], [-3.84, 4.47, 31.27], [-3.91, 8.96, 29.74], [-0.71, 8.93, 29.72], [-2.3, 4.36, 29.12], [-4.47, 5.89, 29.15], [-2.11, 7.0, 28.8], [-2.58, 10.87, 28.78], [-4.64, 7.89, 27.44], [-4.22, 3.95, 27.38], [-0.15, 7.45, 27.25], [-2.28, 8.94, 27.02], [-2.83, 5.95, 26.56], [-6.07, 5.89, 26.66]], "relaxed_positions_A": [[-4.31, 5.62, 7.9], [-2.15, 10.49, 7.17], [-2.15, 9.14, 9.43], [-4.31, 7.61, 9.54], [-4.3, 12.16, 11.68], [-2.15, 10.63, 11.64], [-2.15, 9.13, 13.81], [-4.3, 7.61, 13.81], [-4.3, 6.09, 15.96], [-2.15, 10.65, 15.96], [-2.15, 9.13, 18.11], [-4.3, 7.61, 18.11], [-4.31, 6.05, 20.23], [-2.16, 10.66, 20.25], [-2.18, 9.07, 22.31], [-4.36, 7.64, 22.34], [-4.67, 6.98, 24.85], [-2.59, 10.28, 24.69], [-4.31, 11.7, 7.9], [2.15, 4.4, 7.17], [2.15, 3.06, 9.43], [-0.0, 1.53, 9.54], [0.0, 6.07, 11.68], [2.15, 4.55, 11.64], [-6.45, 9.13, 13.81], [0.0, 1.52, 13.81], [0.0, 0.0, 15.96], [2.15, 4.56, 15.96], [2.15, 3.04, 18.11], [0.0, 1.52, 18.11], [-8.58, 6.12, 20.29], [2.14, 4.65, 20.2], [2.12, 3.1, 22.27], [0.01, 1.54, 22.45], [-7.55, 6.93, 24.78], [2.27, 4.49, 24.64], [-0.01, 5.62, 7.9], [-2.15, 4.4, 7.17], [-2.15, 3.06, 9.43], [-0.0, 7.61, 9.54], [-4.3, 6.07, 11.68], [-2.15, 4.55, 11.64], [-2.15, 3.04, 13.81], [0.0, 7.61, 13.81], [0.0, 6.09, 15.96], [-2.15, 4.56, 15.96], [-2.15, 3.04, 18.11], [0.0, 7.61, 18.11], [-0.04, 6.13, 20.28], [-2.15, 4.56, 20.23], [-2.23, 2.98, 22.32], [-0.04, 7.57, 22.45], [-0.06, 6.51, 24.94], [-1.97, 4.49, 24.43], [-0.07, 5.24, 37.64], [-0.26, 0.41, 37.64], [1.41, 7.33, 37.71], [2.57, 4.41, 37.71], [-1.78, 2.82, 36.13], [1.45, 2.83, 36.13], [-4.47, 10.43, 35.59], [1.99, 5.87, 35.59], [0.07, 0.88, 35.23], [-0.4, 4.78, 35.22], [1.76, 7.83, 33.84], [2.21, 3.91, 33.84], [-6.62, 7.39, 33.47], [-0.16, 2.83, 33.47], [3.6, 5.87, 32.95], [0.38, 5.87, 32.95], [-2.27, 2.09, 31.35], [1.98, 3.57, 31.32], [-0.78, 4.26, 31.34], [0.47, 1.39, 31.34], [0.39, 5.89, 29.79], [3.63, 5.87, 29.74], [-6.63, 7.4, 29.14], [-0.14, 2.82, 29.21], [2.22, 3.97, 28.81], [1.83, 7.79, 28.88], [-0.32, 4.77, 27.49], [0.01, 0.88, 27.36], [-4.47, 10.41, 26.9], [1.94, 5.91, 26.98], [1.57, 2.79, 26.65], [-1.86, 2.84, 26.64], [-4.38, 8.29, 37.64], [-4.56, 3.46, 37.64], [-2.89, 10.38, 37.71], [-1.74, 7.45, 37.71], [-6.08, 5.87, 36.13], [-2.85, 5.87, 36.13], [-0.16, 7.39, 35.59], [-2.32, 8.91, 35.59], [-4.23, 3.92, 35.23], [-4.7, 7.82, 35.22], [-2.54, 10.87, 33.84], [-2.09, 6.95, 33.84], [-2.32, 4.35, 33.47], [-4.47, 5.87, 33.47], [-0.7, 8.91, 32.95], [-3.93, 8.91, 32.95], [-6.6, 5.13, 31.33], [-2.36, 6.61, 31.35], [-5.1, 7.31, 31.33], [-3.85, 4.44, 31.34], [-3.96, 8.94, 29.77], [-0.72, 8.9, 29.79], [-2.3, 4.35, 29.18], [-4.49, 5.88, 29.19], [-2.15, 6.99, 28.88], [-2.58, 10.83, 28.83], [-4.64, 7.86, 27.42], [-4.25, 3.92, 27.45], [-0.16, 7.42, 27.36], [-2.28, 8.88, 27.03], [-2.82, 5.91, 26.64], [-6.06, 5.87, 26.7]], "largest_force_eV_per_A": 0.027}, "notes_on_the_results": {"warnings": ["The joined cell has rearranged, moving an atom of Zn in ZnTe by 1.4 Å, and another search could end elsewhere.", "The crystals have begun to react or mix, and the values include that. These atoms have lost at least half of their shortest bonds to their own crystal, and are bonded to the other: 1 Zn of ZnTe (from Te to Ti)."]}, "run_times": ["structure search with the learned potential PET-MAD and D3 (118 atoms): 434 s on 16 vCPUs (AMD EPYC).", "r²SCAN+rVV10 potentials and edges of a bulk crystal in our DFT code (2 atoms): 4 s on 16 vCPUs (AMD EPYC).", "HSE06 band edges of a bulk crystal in our DFT code (2 atoms): 26 s on 16 vCPUs (Intel Xeon).", "r²SCAN+rVV10 relaxation of a slab in our DFT code, 7 runs (54 to 118 atoms): 32 to 530 s each on 16 vCPUs (AMD EPYC, Intel Xeon).", "r²SCAN+rVV10 single point of a slab in our DFT code, 7 runs (54 to 118 atoms): 34 to 225 s each on 16 vCPUs (AMD EPYC)."]}